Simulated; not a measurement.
{"material": "P4/mbm YB₄(100) on P6₃/mmc SrIn₂P₂(0001)", "family": "metals on semiconductors and insulators", "design": {"substrate": "SrIn2P2", "film": "YB4", "fit": 1}, "method": "One abrupt interface between two stoichiometric slabs in vacuum, at 0 K, with the film strained to the substrate. Indices are on the axes of each space group's standard setting. Each crystal was relaxed beforehand in r²SCAN+rVV10 in VASP. The learned potential PET-MAD ranked its faces and endings, and with D3 chose the arrangement, and but for magnetic metals and some other magnets set the film's thinning and inner displacements and each slab's far face, which DFT holds as they are. r²SCAN+rVV10 in our DFT code (PAW, 480 eV, dipole correction) relaxed up to 6 Å on each side of the interface, and the same atoms of each slab alone, for up to three pairs of endings. The values are those of the pair with the highest work of separation less the cost of its two cuts, which is the potential's less what the bare slabs gain in DFT. Band edges are those of the unstrained bulk crystals in HSE06, plus any spin–orbit shift from r²SCAN in VASP, lined up by the atoms' potentials in each slab's middle, and followed to the interface along any field there.", "check_against_measurements": {"summary": "The barriers were compared with published measurements on 249 pairs, whatever face was measured and with a pair's two barriers related by its measured gap, and were 0.45 eV off for electrons and 0.53 for holes (root mean square), with the largest misses on wide gaps. Their differences between two substrates under one metal beat predicting none, though for electrons only narrowly without the gaps of over 5 eV, but those between two metals on one substrate didn't: they were 0.44 eV off against 0.38, though 70% of those measured at 0.2 eV or more had the right sign. The works were compared with those of 62 pairs, mostly from liquid drops on ceramics or glass and then raised by 28% (the median by which the solid metals' calculated surface energies exceed their liquids' measured surface tensions), and were 0.76 J/m² too high on average, most of all on nitrides, SiC and diamond, and their differences were worse than predicting none (1.04 against 0.54 J/m²). The dipole is unchecked. Where two metals' barriers were calculated to differ by 0.65 eV or more, the measured difference was typically a third of that, so a ranking of metals is the calculation's, and may not hold in real contacts. The 25 electron barriers that were calculated at 0.6 eV or less, with 1.5 eV or more for holes, were 0.5 eV too low on average. About a fifth of the library was added after this comparison: most of its magnets, ordered alloys and semimetals, every crystal of over 24 atoms, and those with Pr, Nd or a noble gas. Eleven electron barriers with those metals, seven of them Cr's, were then 0.77 eV off, or 0.43 without Cr on BN, which was 2.2 eV too low. Three more were stopped unfinished.", "properties": {"electron barrier": {"bar": "missed, with an error in a change of substrate of 0.63 eV, against a bar of 0.40 and 1.31 for predicting no change", "least_change_taken_as_resolved": "0.65 eV"}, "hole barrier": {"bar": "missed, with an error in a change of substrate of 0.80 eV, against a bar of 0.40 and 1.71 for predicting no change", "least_change_taken_as_resolved": "0.8 eV"}}, "failed": {"a barrier's change between two metals on one substrate": "an error of 0.44 eV, against a bar of 0.40 and 0.38 for predicting no change", "work of separation": "an error in a change of 1.04 J/m², against a bar of 0.45 and 0.54 for predicting no change"}}, "known_limit": "Against measurements of liquid metals on crystals with a gap, this method's works of separation did worse than predicting no change. They are those of ideal, clean faces, and can be many times the measured ones, above all on diamond, SiC and nitrides.", "warnings": ["Nothing tests how far the two crystals would react in time, or whether this interface could be grown. Other faces, endings or oxygen contents can give very different values."], "caution": "Some of these results are doubtful; see the notes after them.", "substrate": {"formula": "SrIn2P2", "space_group": "P6_3/mmc", "lattice_lengths_A": [4.108, 4.108, 17.88], "face": "(0001)", "cells_in_the_ending": 1, "outer_planes_before_relaxing": "In, P at 1.1 Å", "on_the_relaxed_bare_face": "each element's outermost atom lies at a depth of 0.0 Å for In, 1.6 Å for P and 3.6 Å for Sr", "hse06_gap_eV": 1.0, "r2scan_rvv10_gap_without_spin_orbit_coupling_eV": 0.78, "spin_orbit_coupling_included": true, "bare_ionisation_energy_eV": 4.6, "bare_electron_affinity_eV": 3.6}, "film": {"formula": "YB4", "space_group": "P4/mbm", "lattice_lengths_A": [7.096, 7.096, 4.013], "face": "(100)", "cells_in_the_ending": 1, "outer_planes_before_relaxing": "YB, B at 0.7 Å, B₃ at 1.2 Å, B at 1.6 Å", "on_the_relaxed_bare_face": "each element's outermost atom lies at a depth of 0.0 Å for B and 0.0 Å for Y", "note": "The lattice lengths are the unstrained crystal's, and the bare levels the strained film's.", "bare_work_function_eV": 3.78}, "fit": "1 cell of YB₄(100) on 2 of SrIn₂P₂(0001), with [001] along [11-20], in 29.2 Å² and 70 atoms; the film is strained by +2.4% and +0.3% in the plane and −0.4% along its normal", "values": {"electron_barrier_eV": 0.3, "hole_barrier_eV": 0.71, "work_of_separation_J_per_m2": 2.46, "shortest_distance_across_A": 2.26, "interface_dipole_eV": -0.12}, "standard_errors": {"electron_barrier_eV": 0.08, "hole_barrier_eV": 0.08, "interface_dipole_eV": 0.08}, "definitions": {"electron_barrier_eV": "The substrate's conduction edge less the Fermi level.", "hole_barrier_eV": "The Fermi level less the substrate's valence edge.", "work_of_separation_J_per_m2": "The energy to part the interface into two relaxed slabs, with the film still strained.", "shortest_distance_across_A": "The shortest distance between an atom of the substrate and one of the film.", "interface_dipole_eV": "How far joining raises the film's levels against the substrate's, from where a common vacuum level puts them.", "standard_errors": "Rough allowances for tied endings, a field in a slab, charge in r²SCAN's bands or a semimetal's gap on the k-mesh. They aren't statistical, and leave out the method's own error."}, "search": ["the learned potential PET-MAD, with D3's dispersion, relaxed 32 placings, and has a work of separation of 2.51 J/m² for this one", "SrIn₂P₂ ends, before relaxing and in one cell of its face, in In, P at 1.1 Å", "YB₄ ends, before relaxing and in one cell of its face, in YB, B at 0.7 Å, B₃ at 1.2 Å, B at 1.6 Å"], "other_endings": [], "bonding": "shortest distance across 2.26 Å (B–In, the film's atom first); contacts within 1.17 times their covalent radii and 0.7 Å of both atoms' shortest: B–In 6.8 per nm² at 2.26–2.46 Å, Y–In 3.4 per nm² at 3.06 Å, Y–P 3.4 per nm² at 3.10 Å", "structure": {"cell_A": [[4.108, 0.0, 0.0], [0.0, 7.115, 0.0], [0.0, 0.0, 53.76]], "symbols": "In P Sr P In In P Sr P In In P Sr P In In P Sr P In In P Sr P In In P Sr P In Y B B B B B B B B Y Y B B B B B B B B Y Y B B B B B B B B Y Y B B B B B B B B Y", "substrate_atoms": 30, "positions_from_the_learned_potential_A": [[2.05, 1.19, 7.33], [4.11, 2.37, 8.54], [0.0, 0.0, 10.47], [2.05, 1.19, 12.45], [0.0, 2.37, 13.59], [0.0, 2.37, 16.37], [2.05, 1.19, 17.5], [0.0, 0.0, 19.45], [0.0, 2.37, 21.39], [2.05, 1.19, 22.53], [2.05, 1.19, 25.31], [0.0, 2.37, 26.44], [4.05, 0.0, 28.36], [1.74, 1.27, 30.32], [3.6, 2.25, 31.75], [4.11, 4.74, 7.33], [2.05, 5.93, 8.54], [2.05, 3.56, 10.47], [4.11, 4.74, 12.45], [2.05, 5.93, 13.59], [2.05, 5.93, 16.37], [4.11, 4.74, 17.5], [2.05, 3.56, 19.45], [2.05, 5.93, 21.39], [4.11, 4.74, 22.53], [4.11, 4.74, 25.31], [2.05, 5.93, 26.44], [2.11, 3.56, 28.36], [0.19, 4.66, 30.44], [2.29, 6.07, 31.23], [0.65, 0.97, 46.39], [2.71, 2.74, 46.43], [2.7, 6.04, 45.62], [2.7, 4.37, 45.59], [1.49, 3.15, 45.26], [3.92, 3.16, 45.26], [2.7, 1.9, 44.87], [2.71, 0.22, 44.6], [2.71, 3.41, 43.97], [0.65, 5.37, 43.97], [0.65, 1.91, 42.95], [2.71, 6.99, 42.9], [2.71, 3.8, 42.3], [2.71, 5.48, 41.94], [3.93, 6.73, 41.68], [1.48, 6.73, 41.68], [2.71, 0.86, 41.4], [2.71, 2.55, 41.07], [2.71, 6.47, 40.43], [0.65, 4.45, 40.4], [0.65, 0.9, 39.42], [2.71, 2.92, 39.39], [2.71, 6.11, 38.76], [2.7, 4.42, 38.41], [1.48, 3.18, 38.14], [3.93, 3.17, 38.14], [2.71, 1.93, 37.89], [2.71, 0.24, 37.54], [2.71, 3.43, 36.91], [0.64, 5.47, 36.9], [0.67, 1.87, 35.86], [2.69, 7.0, 35.87], [2.73, 3.78, 35.21], [2.69, 5.48, 34.93], [3.91, 6.74, 34.61], [1.46, 6.75, 34.63], [2.69, 0.84, 34.32], [2.82, 2.52, 34.07], [2.65, 6.42, 33.45], [0.61, 4.52, 33.49]], "relaxed_positions_A": [[2.05, 1.19, 7.33], [4.11, 2.37, 8.54], [0.0, 0.0, 10.47], [2.05, 1.19, 12.45], [0.0, 2.37, 13.59], [0.0, 2.37, 16.37], [2.05, 1.19, 17.5], [0.0, 0.0, 19.45], [0.0, 2.37, 21.39], [2.05, 1.19, 22.53], [2.05, 1.19, 25.31], [0.0, 2.37, 26.44], [4.05, 0.01, 28.36], [1.73, 1.29, 30.32], [3.58, 2.26, 31.76], [4.11, 4.74, 7.33], [2.05, 5.93, 8.54], [2.05, 3.56, 10.47], [4.11, 4.74, 12.45], [2.05, 5.93, 13.59], [2.05, 5.93, 16.37], [4.11, 4.74, 17.5], [2.05, 3.56, 19.45], [2.05, 5.93, 21.39], [4.11, 4.74, 22.53], [4.11, 4.74, 25.31], [2.05, 5.93, 26.44], [2.12, 3.57, 28.37], [0.2, 4.69, 30.43], [2.3, 6.09, 31.25], [0.66, 0.95, 46.42], [2.71, 2.73, 46.46], [2.71, 6.03, 45.65], [2.71, 4.36, 45.62], [1.49, 3.14, 45.29], [3.93, 3.14, 45.29], [2.71, 1.89, 44.9], [2.71, 0.2, 44.62], [2.71, 3.39, 44.0], [0.66, 5.36, 44.0], [0.66, 1.9, 42.98], [2.71, 6.97, 42.93], [2.71, 3.79, 42.33], [2.71, 5.47, 41.97], [3.94, 6.72, 41.71], [1.49, 6.72, 41.71], [2.71, 0.85, 41.43], [2.72, 2.54, 41.1], [2.71, 6.46, 40.46], [0.66, 4.44, 40.43], [0.66, 0.89, 39.45], [2.71, 2.9, 39.42], [2.71, 6.09, 38.78], [2.71, 4.41, 38.44], [1.49, 3.15, 38.17], [3.94, 3.15, 38.17], [2.72, 1.91, 37.91], [2.72, 0.22, 37.57], [2.72, 3.43, 36.93], [0.65, 5.42, 36.92], [0.66, 1.85, 35.89], [2.7, 7.0, 35.89], [2.74, 3.79, 35.23], [2.69, 5.48, 34.93], [3.92, 6.74, 34.62], [1.47, 6.75, 34.64], [2.71, 0.86, 34.34], [2.8, 2.53, 34.08], [2.66, 6.43, 33.46], [0.62, 4.52, 33.49]], "largest_force_eV_per_A": 0.025}, "notes_on_the_results": {"warnings": ["The slab of SrIn₂P₂ carries a field, by which its levels are put 0.50 eV lower at the interface than in its middle. The values are less sure for that.", "Alone, the slab of SrIn₂P₂ has states deep in its gap, as a face that isn't fully reconstructed does. Its bare levels, the dipole and the work may therefore be far from a real surface's, and so may the line-up where the crystals hardly bond."]}, "run_times": ["structure search with the learned potential PET-MAD and D3 (70 atoms): 186 s on 16 vCPUs (AMD EPYC).", "r²SCAN+rVV10 potentials and edges of a bulk crystal in our DFT code (10 atoms): 7 s on 16 vCPUs (Intel Xeon).", "HSE06 band edges of a bulk crystal in our DFT code (10 atoms): 7 s on 16 vCPUs (AMD EPYC).", "r²SCAN+rVV10 relaxation of a slab in our DFT code, 3 runs (30 to 70 atoms): 34 to 121 s each on 16 vCPUs (AMD EPYC, Intel Xeon).", "r²SCAN+rVV10 single point of a slab in our DFT code, 3 runs (30 to 70 atoms): 37 to 154 s each on 16 vCPUs (AMD EPYC)."]}